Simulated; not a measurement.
{"formula": "Sr5Sb4", "space_group": "Cmce", "property": "effective masses", "method": {"name": "r²SCAN+rVV10 without spin–orbit coupling or phonons, as the bare bands' conductivity masses, averaged over each edge's carriers at 300 K", "program": "The DFT code and BoltzTraP2 26.3.1"}, "notes": ["A carrier's mass is the harmonic mean over directions.", "The distance to the next band is the least at one k-point, among the states within 0.1 eV of the edge.", "Coordinates of k are in the reciprocal axes of the conventional cell."], "caution": "Some of these results are doubtful; see the notes after them.", "structure": {"cell": {"a": 17.02, "b": 8.624, "c": 8.646}, "sites": [["Sr", "4a", 0, 0, 0], ["Sr", "16g", 0.1462, 0.1689, 0.3351], ["Sb", "8d", 0.1981, 0, 0], ["Sb", "8f", 0, 0.1181, 0.6183]], "relaxed_in": "r²SCAN+rVV10", "starting_structure": "a guess, made by putting other elements into another crystal's structure, and relaxing or resizing it with learned potentials"}, "values": {"electron_mass_mₑ": 0.86, "electron_masses_by_direction_mₑ": {"along c": 0.52, "along b": 0.71, "along a": 6.9}, "electron_density_of_states_mass_mₑ": 3.6, "effective_density_of_conduction_states_at_300_K_per_cm3": 1.7e+20, "conduction_bottom_at": "near k = (0, 0, 0.46)", "distance_to_the_next_conduction_band_eV": 0.0, "hole_mass_mₑ": 0.68, "hole_masses_by_direction_mₑ": {"along c": 0.37, "along b": 0.64, "along a": 6.0}, "hole_density_of_states_mass_mₑ": 1.0, "effective_density_of_valence_states_at_300_K_per_cm3": 2.5e+19, "valence_top_at": "zone-boundary point k = (1, 0, 0)", "distance_to_the_next_valence_band_eV": 0.31}, "ground_state": {"method": "r²SCAN+rVV10", "program": "dft", "energy_above_hull_meV_per_atom": 0, "magnetic_order": "none"}, "notes_on_the_results": {"notes": ["The gap of these bands, 0.29 eV, is well under HSE06's with spin–orbit coupling, 0.55, so their edges may be other states than the real ones, or have other shapes.", "The remaining notes are on the crystal's structure and ground state.", "In r²SCAN+rVV10, a gap as narrow as this crystal's is often half the real one, or less."], "on_the_method": {"known_error": "These bands' gap is far from HSE06's, which our tests don't cover, and a light band's mass can then be off by a factor of two or more."}}, "run_times": {"this_property": ["r²SCAN+rVV10 single point with band energies, 6 runs (18 atoms, 36 k-points): from 10 s (bands at 24 k-points) to 65 s (bands at 255 k-points) on 16 vCPUs (AMD EPYC), summing to 4.5 min.", "r²SCAN+rVV10 single point with band energies (18 atoms, 36 k-points, bands at 1 k-point): 44 s on 4 vCPUs (AMD EPYC).", "BoltzTraP2, band interpolation and Boltzmann transport (18 atoms, 5 bands, 651 irreducible k-points): 9 s on 4 vCPUs (Intel Xeon).", "Together these used 76 vCPU-minutes."]}}